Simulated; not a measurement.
{"film": "amorphous Sn–Zn oxide (Sn:Zn = 1:2)", "defect": "an oxygen vacancy", "series": "Oxygen vacancies in amorphous Sn–Zn oxide (Sn:Zn = 1:2), from site to site", "method": "Plane-wave PAW DFT in our DFT code, at the one k-point (¼, ¼, ¼) and at the film's own fixed lattice. r²SCAN found the structures, with the middle of a smooth cutoff at 330 eV in the searches and then at 540 eV. HSE06, DD-PBE0 and HISS are single points at those structures, at 510 eV. DD-PBE0 has 1/ε∞ = 0.269 of exact exchange, by the film's calculated ε∞, and HISS is a double range-separated hybrid. An even number of electrons was relaxed without spin, and then tested for a lower magnetic state in r²SCAN, but in the hybrids only at saddles with a narrow gap. \"HSE06, relaxed\" is no single point, but has each structure converged again in HSE06. At each charge DFT relaxed starting structures about the site, and for a full shell that stayed there a learned potential proposed more. The lowest form at the site was taken, which needn't be the lowest in the cell. Where hops were searched, it then settled, step by step, into any lower minimum that it reaches with its electrons kept, either over less than 0.2 eV or, if that minimum is no hop away, by a way no higher than its lowest hop. Values are for the settled form unless they say otherwise. A vacancy lies at that O site of the perfect film which is left over when all O are matched to those by the least movement, so it can move while trapped electrons stay on some of the same metals. An ionised one often settles at another site, and its main level then includes that move. Annealing, which wasn't done, would let an ionised one find lower sites and the glass close up further about it, and so raise its levels. Where no other start held two electrons, some moved metals or an O by 1 to 3 Å to make room for them, and how fast such a form arises is unknown. A hop moves an O or H by over 1.5 Å to another site, or changes what an H is bonded to. It keeps any trapped electrons at every minimum and saddle on its way, and in r²SCAN has a barrier back of at least 0.15 eV. Its barrier is r²SCAN's highest saddle over the start, with no zero-point energy or correction for images. Where it has several, those within 0.1 eV of that one were tested too, and some lower ones, as where its prefactor is large. Its rate adds the waiting time over any of them that lengthens the wait by a quarter or more in some method. An untested one may still be the slowest. A rate is along that one way, and counts no time in any minimum but the start. A hop's end may fall further. A single hop may be undone, so these aren't the activation energies of diffusion. Climbing-image nudged elastic bands (NEBs) ran towards the likeliest neighbouring minima. A saddle was sought at each hump, and any that converged was relaxed down both sides, until saddles, or NEBs with no hump, joined the two ends, or a few rounds had run. The lowest hops found are given, with each sort of end in turn. Rates are from harmonic transition-state theory with quantum modes and no thermal expansion, times Skodje and Truhlar's tunnelling factor for a parabolic barrier. A prefactor is one saddle's rate divided by exp(−barrier/kT), so it includes the zero-point energy, which the barrier leaves out. Every method's rate has r²SCAN's prefactor, in which any other mode within 15 cm⁻¹ of zero counts as 15. The modes are the whole cell's, at the lower cutoff. Structures and charges are r²SCAN's. A metal counts as bonded to O and to H within 2.6 and 2.35 Å for Sn and 2.5 and 2.25 Å for Zn. A bond to O is broken or made if it passes that by 0.15 Å on both sides. Coordinates are in Å from the O, the vacant site, the H or the middle of two H.", "film's_making": "The film is modelled by 6 cubic and periodic cells of 154 atoms, with no surface and no hydrogen of their own. They're fully oxidised (Sn at +4, Zn at +2), so no cation dopes them, and they have no carriers. A learned potential cooled each from a melt, at 30 K/ps from 1,900 to 700 K, at no pressure. Its cations began mixed at random, and cells so small can't show whether they would separate. 1 more of this film's cells was dropped for beginning to crystallise. r²SCAN relaxed the cells to zero pressure, though a cube keeps a shear stress, mostly of 1 to 2 GPa, and aged them: it put a vacancy (neutral, and +2) or a proton at each O, or a hydride beside each metal atom, relaxed, undid that and relaxed again, and kept forms that were over 0.04 eV lower with no O–O or metal–metal bond. A wider search can still find lower ones. A sputtered or ALD film isn't made so, and its structure may differ.", "known_errors": "A random sample of defects was repeated, across some tens of amorphous oxides of In or Sn with various other cations. At the same structures, 55 r²SCAN barriers differed in VASP by 0.04 eV (root mean square; 5% of their mean). Against the RPA at the same structures, 227 barriers differed by 14% of their mean in r²SCAN, 8% in HSE06, 7% in DD-PBE0 and 18% in HISS (root mean squares). On average r²SCAN's were 7% lower, and HISS's 7% higher. The following tests are of the same methods in amorphous In–Ga–Zn oxides, and not in this film. At 34 sites r²SCAN's search was repeated with twice the effort and another seed. Of their 50 lowest barriers, 37 stayed within 0.05 eV. The rest moved by a median of 24%, and three several-fold, mostly as the defect began in another form. At the full cutoff and with opposite finite differences, 12 hops' r²SCAN prefactors moved by 0.08 of a decade (root mean square; 20%), but the harmonic approximation itself wasn't tested. Converged again in cells eight times as large, in r²SCAN at the lower cutoff, 61 barriers moved by 0.10 eV (root mean square; 12% of their mean), and most where the defect rearranges the film widely. Nine more had saddles whose filled level lay over r²SCAN's conduction edge or within 0.3 eV of it, and at least four of those ionised. Even with their electrons kept at the defect, the nine fell by 25% on average (17% in HSE06 at those structures), and two by over 75%. ", "lab_check": "Nothing that this method gives for defects in this film has been checked against measurements. Against six measured amorphous oxides with Sn or Mg, HSE06's gaps were on average 31% too narrow, and HISS's and DD-PBE0's 12 and 15% off (root mean squares). What follows is of the same method in oxides of In, Ga and Zn alone. We found no measured barrier or rate that is known to be this defect's, so these values are unchecked. Models of films' anneals and transistors' drift that were built on like calculations have missed their tests against measurements.", "cell": {"atoms": "Sn22 Zn44 O88", "side_Å": 12.62, "film's_density_g/cm³": 5.98}, "site": "cell 5, site 95 (SnZn2), an O that was chosen at random, apart from its cell's others", "charges": [{"charge": "+2", "start": {"vacant_O_site_in_the_perfect_film": {"its_metals_(and_how_many_O_each_has)": "Zn at 1.88 Å (3 O), Zn at 1.93 Å (4 O), Sn at 1.96 Å (5 O)", "Bader_charge_e": -1.29, "electron's_potential_energy_over_the_mean_at_O_eV": 0.09}}, "search": "11 relaxations at neighbouring places, 25 NEBs and 26 saddles", "hops": [{"hop": "the vacancy moves", "saddles_on_the_way": 2, "at_the_highest": "a rearrangement on the way", "film's_change": {"furthest_move": "O by 1.95 Å", "move_over_0.5_Å": "5 O, 4 Zn and 1 Sn", "bonds_broken": "3 Sn–O and 4 Zn–O", "bonds_made": "2 Sn–O and 4 Zn–O"}, "saddle": {"its_unstable_mode_moves_most": "Zn", "moving_O's_metals": "Zn at 1.82 Å (3 O), Sn at 1.97 Å (5 O)", "atoms_within_3.5_Å_of_the_moving_O_xyz": "O 0.00 0.00 0.00; Zn 0.85 -1.45 -0.70; Sn -0.77 0.34 1.79; Zn -0.95 2.51 -0.29; O 1.16 1.27 2.21; O -2.28 -0.92 1.63; O 1.27 -0.87 -2.52; Zn 1.78 0.92 -2.20; O -1.72 2.09 1.45; O 0.69 2.48 -1.81; Zn -2.97 -1.11 -0.19", "imaginary_wavenumber_cm⁻¹": 49}, "end": {"metals_about_the_emptied_site": "SnZn2"}, "end_over_the_start_eV": {"r²SCAN": 0.38, "HSE06": 0.32, "DD-PBE0": 0.32, "HISS": 0.3, "HSE06, relaxed": 0.3}, "barrier_eV": {"r²SCAN": 0.62, "HSE06": 0.67, "DD-PBE0": 0.69, "HISS": 0.74, "HSE06, relaxed": 0.65}, "barrier's_range_across_methods": {"eV": 0.12, "percent_of_their_mean": 18}, "zero-point_change_eV": -0.01, "other_saddles_that_slow_it": [{"over_r²SCAN's_highest_eV": {"r²SCAN": -0.06, "HSE06": -0.12, "DD-PBE0": -0.12, "HISS": -0.16}, "imaginary_wavenumber_cm⁻¹": 70, "zero-point_change_eV": 0.0, "prefactor_THz": {"100 °C": 4.3, "250 °C": 4.6, "400 °C": 4.8}}], "rates": {"100 °C": {"prefactor_THz": 4.1, "log10_of_the_rate_per_second": {"r²SCAN": 4.2, "HSE06": 3.5, "DD-PBE0": 3.3, "HISS": 2.6, "HSE06, relaxed": 3.8}, "range_in_decades": 1.6}, "250 °C": {"prefactor_THz": 4.1, "log10_of_the_rate_per_second": {"r²SCAN": 6.5, "HSE06": 6.1, "DD-PBE0": 6.0, "HISS": 5.4, "HSE06, relaxed": 6.3}, "range_in_decades": 1.1}, "400 °C": {"prefactor_THz": 4.1, "log10_of_the_rate_per_second": {"r²SCAN": 7.8, "HSE06": 7.5, "DD-PBE0": 7.4, "HISS": 7.0, "HSE06, relaxed": 7.7}, "range_in_decades": 0.8}}, "notes": ["Its rates count the other saddle given too, while the barrier and the prefactor beside them are those of r²SCAN's highest alone. A height over it is from single points at both saddles, as the search left them, with spin tested only at a narrow gap. Relaxed HSE06 takes HSE06's."]}, {"hop": "the vacancy moves", "saddles_on_the_way": 3, "at_the_highest": "a rearrangement on the way", "film's_change": {"furthest_move": "O by 2.87 Å", "move_over_0.5_Å": "7 O, 3 Zn and 1 Sn", "bonds_broken": "3 Sn–O and 6 Zn–O", "bonds_made": "2 Sn–O and 7 Zn–O"}, "saddle": {"its_unstable_mode_moves_most": "O", "moving_O's_metals": "Zn at 1.88 Å (5 O), Sn at 1.93 Å (5 O)", "atoms_within_3.5_Å_of_the_moving_O_xyz": "O 0.00 0.00 0.00; Zn 1.18 1.38 -0.48; Sn -0.90 -1.09 -1.31; O 0.98 -1.95 -1.85; O -1.82 0.50 2.19; O -1.71 -2.34 0.11; Sn 2.37 -1.66 -0.43; O -0.52 2.93 0.31; Zn -2.00 1.98 1.03; O 2.92 0.20 -0.69; O -0.59 -0.07 -3.08; O 2.39 -1.96 1.48", "imaginary_wavenumber_cm⁻¹": 94}, "end": {"metals_about_the_emptied_site": "Sn2Zn"}, "end_over_the_start_eV": {"r²SCAN": 0.49, "HSE06": 0.49, "DD-PBE0": 0.51, "HISS": 0.59, "HSE06, relaxed": 0.49}, "barrier_eV": {"r²SCAN": 0.92, "HSE06": 0.95, "DD-PBE0": 0.98, "HISS": 1.09, "HSE06, relaxed": 0.94}, "barrier's_range_across_methods": {"eV": 0.18, "percent_of_their_mean": 18}, "zero-point_change_eV": -0.02, "rates": {"100 °C": {"prefactor_THz": 5.8, "log10_of_the_rate_per_second": {"r²SCAN": 0.4, "HSE06": -0.1, "DD-PBE0": -0.5, "HISS": -2.0, "HSE06, relaxed": 0.0}, "range_in_decades": 2.4}, "250 °C": {"prefactor_THz": 5.4, "log10_of_the_rate_per_second": {"r²SCAN": 3.9, "HSE06": 3.5, "DD-PBE0": 3.3, "HISS": 2.2, "HSE06, relaxed": 3.6}, "range_in_decades": 1.7}, "400 °C": {"prefactor_THz": 5.2, "log10_of_the_rate_per_second": {"r²SCAN": 5.9, "HSE06": 5.6, "DD-PBE0": 5.4, "HISS": 4.5, "HSE06, relaxed": 5.6}, "range_in_decades": 1.3}}}, {"hop": "the vacancy moves", "saddles_on_the_way": 1, "film's_change": {"furthest_move": "O by 2.54 Å", "move_over_0.5_Å": "5 O, 2 Zn and 2 Sn", "bonds_broken": "4 Sn–O and 5 Zn–O", "bonds_made": "2 Sn–O and 3 Zn–O"}, "saddle": {"its_unstable_mode_moves_most": "O", "moving_O's_metals": "Zn at 1.89 Å (3 O), Sn at 2.10 Å (6 O), Zn at 2.29 Å (5 O)", "atoms_within_3.5_Å_of_the_moving_O_xyz": "O 0.00 0.00 0.00; Zn -1.33 -0.25 1.32; Sn 0.50 1.73 -1.09; Zn 2.13 -0.82 -0.09; O 2.08 0.41 -1.64; Sn -0.27 -2.85 -0.69; O 1.40 -2.59 0.28; O -0.81 -1.77 2.34; O 1.55 2.59 0.43; O -0.25 1.12 -2.85; O -1.11 2.98 -0.71; Zn 1.01 -0.38 -3.08; O -2.84 0.91 1.33; O 0.31 -2.27 -2.55; Sn 2.33 1.60 2.03", "imaginary_wavenumber_cm⁻¹": 69}, "end": {"metals_about_the_emptied_site": "Sn2Zn2"}, "end_over_the_start_eV": {"r²SCAN": -0.13, "HSE06": -0.23, "DD-PBE0": -0.25, "HISS": -0.43, "HSE06, relaxed": -0.23}, "barrier_eV": {"r²SCAN": 0.99, "HSE06": 1.06, "DD-PBE0": 1.09, "HISS": 1.15, "HSE06, relaxed": 1.06}, "barrier's_range_across_methods": {"eV": 0.15, "percent_of_their_mean": 14}, "zero-point_change_eV": 0.0, "rates": {"100 °C": {"prefactor_THz": 2.2, "log10_of_the_rate_per_second": {"r²SCAN": -1.1, "HSE06": -2.0, "DD-PBE0": -2.3, "HISS": -3.2, "HSE06, relaxed": -1.9}, "range_in_decades": 2.1}, "250 °C": {"prefactor_THz": 2.2, "log10_of_the_rate_per_second": {"r²SCAN": 2.8, "HSE06": 2.1, "DD-PBE0": 1.9, "HISS": 1.3, "HSE06, relaxed": 2.2}, "range_in_decades": 1.5}, "400 °C": {"prefactor_THz": 2.2, "log10_of_the_rate_per_second": {"r²SCAN": 4.9, "HSE06": 4.4, "DD-PBE0": 4.2, "HISS": 3.8, "HSE06, relaxed": 4.5}, "range_in_decades": 1.1}}}]}, {"charge": "0", "start": {"vacant_O_site_in_the_perfect_film": {"its_metals_(and_how_many_O_each_has)": "Zn at 1.88 Å (3 O), Zn at 1.93 Å (4 O), Sn at 1.96 Å (5 O)", "Bader_charge_e": -1.29, "electron's_potential_energy_over_the_mean_at_O_eV": 0.09}, "trapped_electrons": {"of_the_highest_filled_level": "Sn with 4 O has 22% (and gains 0.93 e), Zn with 3 O has 10% (and gains 0.20 e)", "closest_of_those_metals": "Sn–Zn at 2.74 Å, against 3.37 in the perfect film"}}, "search": "12 relaxations at neighbouring places, 15 NEBs and 17 saddles", "ionising": "It can give electrons to the conduction band. In r²SCAN the lowest such way found has its top 1.25 eV over the start. That is only an upper bound, and has no rate, since the band lies well over its true edge at this k-point. That way is lower than any hop that was found at this charge, so in r²SCAN it would probably ionise first.", "hops": [{"hop": "the O about it rearrange, while its electrons stay on the same metal", "saddles_on_the_way": 3, "at_the_highest": "a rearrangement on the way", "film's_change": {"furthest_move": "O by 3.30 Å", "move_over_0.5_Å": "2 O and 1 Zn", "bonds_broken": "1 Sn–O and 2 Zn–O", "bonds_made": "3 Zn–O"}, "saddle": {"its_unstable_mode_moves_most": "O", "moving_O's_metals": "Zn at 1.88 Å (5 O), Sn at 1.96 Å (4 O)", "atoms_within_3.5_Å_of_the_moving_O_xyz": "O 0.00 0.00 0.00; Zn 1.32 1.30 -0.33; Sn -0.78 -1.35 -1.18; Zn -1.77 1.85 1.12; O -0.32 2.87 0.47; O -1.67 0.47 2.40; O -0.39 -0.16 -2.95; O 3.13 0.22 -0.50; O -2.14 -2.29 0.59; Sn 2.78 -1.68 -0.30; O 1.77 -2.09 -1.96; O 1.28 2.62 -1.83", "imaginary_wavenumber_cm⁻¹": 109}, "end": {"trapped_electrons": {"of_the_highest_filled_level": "Sn with 4 O has 30% (and gains 1.00 e), Zn with 4 O has 5% (and gains 0.09 e)", "closest_of_those_metals": "Sn–Zn at 3.13 Å, against 3.35 in the perfect film"}, "metals_about_the_emptied_site": "Sn2Zn"}, "end_over_the_start_eV": {"r²SCAN": 0.07, "HSE06": 0.07, "DD-PBE0": 0.07, "HISS": 0.09, "HSE06, relaxed": 0.07}, "barrier_eV": {"r²SCAN": 1.26, "HSE06": 1.3, "DD-PBE0": 1.32, "HISS": 1.44, "HSE06, relaxed": 1.29}, "barrier's_range_across_methods": {"eV": 0.19, "percent_of_their_mean": 14}, "zero-point_change_eV": -0.03, "other_saddles_that_slow_it": [{"over_r²SCAN's_highest_eV": {"r²SCAN": -0.05, "HSE06": 0.02, "DD-PBE0": 0.04, "HISS": 0.16}, "imaginary_wavenumber_cm⁻¹": 122, "zero-point_change_eV": -0.05, "prefactor_THz": {"100 °C": 240.0, "250 °C": 210.0, "400 °C": 190.0}}], "rates": {"100 °C": {"prefactor_THz": 47.0, "log10_of_the_rate_per_second": {"HSE06": -4.0, "DD-PBE0": -4.4, "HISS": -7.3, "HSE06, relaxed": -3.9}, "range_in_decades": 3.4}, "250 °C": {"prefactor_THz": 46.0, "log10_of_the_rate_per_second": {"HSE06": 1.0, "DD-PBE0": 0.8, "HISS": -1.2, "HSE06, relaxed": 1.1}, "range_in_decades": 2.3}, "400 °C": {"prefactor_THz": 45.0, "log10_of_the_rate_per_second": {"HSE06": 3.8, "DD-PBE0": 3.6, "HISS": 2.2, "HSE06, relaxed": 3.9}, "range_in_decades": 1.7}}, "notes": ["Its rates count the other saddle given too, while the barrier and the prefactor beside them are those of r²SCAN's highest alone. A height over it is from single points at both saddles, as the search left them, with spin tested only at a narrow gap. Relaxed HSE06 takes HSE06's.", "It has no rate in r²SCAN, where at another of its saddles the highest filled level lies over the conduction edge or within 0.3 eV of it."]}, {"hop": "the vacancy moves", "saddles_on_the_way": 1, "film's_change": {"furthest_move": "O by 2.97 Å", "move_over_0.5_Å": "2 O and 1 Zn", "bonds_broken": "1 Sn–O and 2 Zn–O", "bonds_made": "1 Sn–O and 1 Zn–O"}, "saddle": {"its_unstable_mode_moves_most": "O", "moving_O's_metals": "Zn at 1.89 Å (3 O), Zn at 2.02 Å (4 O), Sn at 2.36 Å (5 O), Sn at 2.47 Å (5 O)", "atoms_within_3.5_Å_of_the_moving_O_xyz": "O 0.00 0.00 0.00; Zn -0.77 -0.53 -1.64; Zn 1.22 0.98 1.28; Sn 1.87 -1.35 -0.51; Sn -1.99 1.16 0.89; O -0.27 2.30 1.43; O 0.34 -2.18 -1.80; O -0.82 -2.05 2.08; O 1.67 -0.48 2.52; O -0.69 0.37 -3.24; O 1.46 -3.05 0.71", "imaginary_wavenumber_cm⁻¹": 362}, "end": {"trapped_electrons": {"of_the_highest_filled_level": "Zn with 2 O has 16% (and gains 0.37 e), Sn with 4 O has 14% (and gains 0.74 e)", "closest_of_those_metals": "Zn–Sn at 2.62 Å, against 3.33 in the perfect film"}, "metals_about_the_emptied_site": "SnZn2"}, "end_over_the_start_eV": {"r²SCAN": -0.21, "HSE06": -0.25, "DD-PBE0": -0.26, "HISS": -0.39, "HSE06, relaxed": -0.25}, "barrier_eV": {"r²SCAN": 1.33, "HSE06": 1.6, "DD-PBE0": 1.72, "HISS": 2.04, "HSE06, relaxed": 1.6}, "barrier's_range_across_methods": {"eV": 0.71, "percent_of_their_mean": 43}, "zero-point_change_eV": -0.06, "rates": {"100 °C": {"prefactor_THz": 230.0, "log10_of_the_rate_per_second": {"DD-PBE0": -8.8, "HISS": -13.2, "HSE06, relaxed": -7.3}, "range_in_decades": 6.0}, "250 °C": {"prefactor_THz": 190.0, "log10_of_the_rate_per_second": {"DD-PBE0": -2.3, "HISS": -5.4, "HSE06, relaxed": -1.1}, "range_in_decades": 4.2}, "400 °C": {"prefactor_THz": 170.0, "log10_of_the_rate_per_second": {"DD-PBE0": 1.4, "HISS": -1.1, "HSE06, relaxed": 2.2}, "range_in_decades": 3.3}}, "notes": ["At the saddle, in r²SCAN and HSE06, the highest filled level lies over the conduction edge or within 0.3 eV of it, so in a larger cell the band may take its electrons."]}]}], "note_on_the_runs": "A run of rough relaxations has up to four, with the time of all and the steps of the longest.", "run_times": ["rough r²SCAN relaxations of a search, in our DFT code, 6 runs (153 atoms): 387 to 1,029 s each on 4 vCPUs (AMD EPYC, Intel Xeon).", "rough r²SCAN bands, with their saddles and descents, in our DFT code, 40 runs (153 atoms): 202 to 7,666 s each on 4 vCPUs (AMD EPYC, Intel Xeon).", "r²SCAN saddle search and single point, in our DFT code, 6 runs (153 atoms): 228 to 473 s each on 8 vCPUs (AMD EPYC, Intel Xeon).", "single points in HSE06, DD-PBE0, HISS, with the search for lower states, in our DFT code, 10 runs (153 atoms): 34 to 133 s each on one H100.", "HSE06 saddle search and single point, in our DFT code, 5 runs (153 atoms): 26 to 35 s each on one H100.", "r²SCAN relaxation and single point, in our DFT code, 5 runs (153 atoms): 203 to 488 s each on 8 vCPUs (AMD EPYC, Intel Xeon).", "HSE06 relaxation and single point, in our DFT code, 5 runs (153 atoms): 19 to 22 s each on one H100.", "the whole cell's rough r²SCAN force constants, by finite differences, in our DFT code, 10 runs (153 atoms): 137 to 182 s each on one H100.", "single points in r²SCAN, HSE06, DD-PBE0, HISS, with the search for lower states, in our DFT code, 7 runs (153 atoms): 36 to 94 s each on one H100."]}